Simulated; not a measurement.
{"series": "Core-level shifts of the host's atoms around a guest on a site of As next to Ga on a site of As in zinc-blende GaAs", "what_changes": "the guest and the charge, and with them at times the shape or the kind of site", "about": "These values are gathered from the members' own records, and the series may have further members that aren't given here. A pair of members is compared in the methods that have both. The methods disagree on it if two put it in opposite orders, each by more than any stated margin, and it's otherwise too close to tell if one is within that margin. Signs are counted likewise. A percentage is null where the mean size is within the margin. Agreement between methods doesn't show that they're right.", "quantities": [{"quantity": "the As 3d shift of any As that is bonded to H, or else of the defect's own As, or else of the one whose bonds it changes most, or if our count of bonds finds none, of the one within 5.5 Å that has the largest initial-state shift, against its own site in the perfect crystal (or, if it's on none, the mean of the sites), in eV", "methods_and_checks": ["Each is a ΔSCF shift in VASP, with a whole core hole, on r²SCAN's structure in a cell of 216 sites, and is positive for a higher binding energy. A small v is a vacancy. This method missed its lab check: r²SCAN's shifts of hosts' atoms were a mean 56% off those measured for the same bonds at surfaces, at interfaces and in films, mostly too large at charged defects and too small at neutral ones, and its shifts of guests were 89% off. That of Si–H in silicon had the wrong sign, and no metal's line was checked. This PAW file for As freezes the shallow 3d shell that holds the hole, which can put its shifts off, above all beside O or F. With one k-point, atoms that should be alike beside a deep defect in silicon can differ in their places and shifts, and the most shifted of them is the one given. This host's narrow gap probably gives it the same error."], "members": [{"member": "C_As–Ga_As(+1)", "note": "The As is on or near a site of its own, 4.2 Å from the nearest part of the defect, and has 4 Ga at 2.45 to 2.50 Å. It was chosen for its initial-state shift. In the search for starts, another spin was too close to this closed shell to tell which is lower. With the hole the far atoms feel only part of the charge that they do of a hole in the perfect crystal (66% in PBEsol). So some charge may have fallen towards that hole, or another final state may lie close by, and this shift is less sure.", "r²SCAN": 0.25, "HSE06": 0.31, "PBEsol": 0.23}, {"member": "C_As–Ga_As(-1)", "note": "The As is on or near a site of its own, 3.9 Å from the nearest part of the defect, and has 4 Ga at 2.45 to 2.51 Å. It was chosen for its initial-state shift.", "r²SCAN": -0.39, "HSE06": -0.39, "PBEsol": -0.37}, {"member": "Ga_As–N_As(-2)", "note": "The As is on or near a site of its own, 3.9 Å from the nearest part of the defect, and has 4 Ga at 2.42 to 2.57 Å. It was chosen for its initial-state shift.", "r²SCAN": -0.62, "HSE06": -0.63, "PBEsol": -0.58}, {"member": "Ga_As–O_As(+1)", "note": "The As is on or near a site of its own, 3.6 Å from the nearest part of the defect, and has 4 Ga at 2.48 to 2.58 Å. It was chosen for its initial-state shift. In the search for starts, another spin was too close to this closed shell to tell which is lower. With the hole the lowest empty level lies only 0.16 eV in PBEsol above the highest filled one, at this k-point, and the far atoms feel only part of the charge that they do of a hole in the perfect crystal (65% in PBEsol). So some charge may have fallen towards that hole, or another final state may lie close by, and this shift is less sure.", "r²SCAN": 0.29, "HSE06": 0.35, "PBEsol": 0.26}, {"member": "Ga_As–O_As(-1)", "note": "The As is on or near a site of its own, 3.9 Å from the nearest part of the defect, and has 4 Ga at 2.43 to 2.48 Å. It was chosen for its initial-state shift.", "r²SCAN": -0.38, "HSE06": -0.38, "PBEsol": -0.34}, {"member": "Ga_As–S_As(-1)", "note": "The As is on or near a site of its own, 4.0 Å from the nearest part of the defect, and has 4 Ga at 2.43 to 2.48 Å. It was chosen for its initial-state shift.", "r²SCAN": -0.39, "HSE06": -0.39, "PBEsol": -0.35}, {"member": "Ga_As–Se_As(-1)", "note": "The As is on or near a site of its own, 4.0 Å from the nearest part of the defect, and has 4 Ga at 2.43 to 2.48 Å. It was chosen for its initial-state shift.", "r²SCAN": -0.38, "HSE06": -0.39, "PBEsol": -0.35}, {"member": "Ga_As–Si_As(-1)", "note": "The As is on or near a site of its own, 4.0 Å from the nearest part of the defect, and has 4 Ga at 2.42 to 2.46 Å. It was chosen for its initial-state shift.", "r²SCAN": -0.41, "HSE06": -0.41, "PBEsol": -0.38}, {"member": "Ga_As–Te_As(-1)", "note": "The As is on or near a site of its own, 4.0 Å from the nearest part of the defect, and has 4 Ga at 2.43 to 2.48 Å. It was chosen for its initial-state shift.", "r²SCAN": -0.4, "HSE06": -0.41, "PBEsol": -0.36}], "agreement": {"margin": 0.1, "all methods": {"on_each_member's_sign": {"agree": 9, "disagree": 0}, "on_each_pair's_order": {"agree": 20, "disagree": 0, "too_close_to_tell": 16}}, "HSE06 against r²SCAN": {"on_each_member's_sign": {"agree": 9, "disagree": 0}, "on_each_pair's_order": {"agree": 20, "disagree": 0, "too_close_to_tell": 16}, "mean_difference": 0.01, "mean_absolute_difference_as_percent_of_the_mean_size": 4.3, "mean_absolute_difference_in_changes_between_members_as_percent_of_their_mean_size": 9.0}, "PBEsol against r²SCAN": {"on_each_member's_sign": {"agree": 9, "disagree": 0}, "on_each_pair's_order": {"agree": 20, "disagree": 0, "too_close_to_tell": 16}, "mean_difference": 0.0211, "mean_absolute_difference_as_percent_of_the_mean_size": 8.3, "mean_absolute_difference_in_changes_between_members_as_percent_of_their_mean_size": 9.0}}}, {"quantity": "the Ga 2p shift of the defect's own Ga, or else of the one whose bonds it changes most, or if our count of bonds finds none, of the one within 5.5 Å that has the largest initial-state shift, against its own site in the perfect crystal (or, if it's on none, the mean of the sites), in eV", "methods_and_checks": ["Each is a ΔSCF shift in VASP, with a whole core hole, on r²SCAN's structure in a cell of 216 sites, and is positive for a higher binding energy. A small v is a vacancy. This method missed its lab check: r²SCAN's shifts of hosts' atoms were a mean 56% off those measured for the same bonds at surfaces, at interfaces and in films, mostly too large at charged defects and too small at neutral ones, and its shifts of guests were 89% off. That of Si–H in silicon had the wrong sign, and no metal's line was checked. With one k-point, atoms that should be alike beside a deep defect in silicon can differ in their places and shifts, and the most shifted of them is the one given. This host's narrow gap probably gives it the same error."], "members": [{"member": "Ga_As–N_As(-2)", "note": "The Ga is part of the defect itself, on no site of Ga's own or sharing one, and has 4 Ga at 2.36 to 2.40 Å.", "r²SCAN": -2.18, "HSE06": -2.24, "PBEsol": -1.91}, {"member": "Ga_As–O_As(-1)", "note": "The Ga is part of the defect itself, on no site of Ga's own or sharing one, and has 4 Ga at 2.34 to 2.41 Å.", "r²SCAN": -1.84, "HSE06": -1.89, "PBEsol": -1.61}, {"member": "Ga_As–S_As(-1)", "note": "The Ga is part of the defect itself, on no site of Ga's own or sharing one, and has 4 Ga at 2.35 to 2.37 Å.", "r²SCAN": -1.97, "HSE06": -2.03, "PBEsol": -1.72}, {"member": "Ga_As–Se_As(-1)", "note": "The Ga is part of the defect itself, on no site of Ga's own or sharing one, and has 4 Ga at 2.35 to 2.37 Å.", "r²SCAN": -1.99, "HSE06": -2.04, "PBEsol": -1.73}, {"member": "Ga_As–Te_As(-1)", "note": "The Ga is part of the defect itself, on no site of Ga's own or sharing one, and has 4 Ga at 2.35 to 2.36 Å.", "r²SCAN": -1.99, "HSE06": -2.05, "PBEsol": -1.74}], "agreement": {"margin": 0.1, "all methods": {"on_each_member's_sign": {"agree": 5, "disagree": 0}, "on_each_pair's_order": {"agree": 7, "disagree": 0, "too_close_to_tell": 3}}, "HSE06 against r²SCAN": {"on_each_member's_sign": {"agree": 5, "disagree": 0}, "on_each_pair's_order": {"agree": 7, "disagree": 0, "too_close_to_tell": 3}, "mean_difference": -0.056, "mean_absolute_difference_as_percent_of_the_mean_size": 2.8, "mean_absolute_difference_in_changes_between_members_as_percent_of_their_mean_size": 4.3}, "PBEsol against r²SCAN": {"on_each_member's_sign": {"agree": 5, "disagree": 0}, "on_each_pair's_order": {"agree": 7, "disagree": 0, "too_close_to_tell": 3}, "mean_difference": 0.252, "mean_absolute_difference_as_percent_of_the_mean_size": 12.6, "mean_absolute_difference_in_changes_between_members_as_percent_of_their_mean_size": 12.9}}}]}